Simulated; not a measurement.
{"material": "Pa-3 PdAs₂(110) on I-42d AgAlS₂(101)", "family": "metals on semiconductors and insulators", "design": {"substrate": "AgAlS2", "film": "PdAs2", "fit": 1}, "method": "One abrupt interface between two stoichiometric slabs in vacuum, at 0 K, with the film strained to the substrate. Indices are on the axes of each space group's standard setting. Each crystal was relaxed beforehand in r²SCAN+rVV10 in VASP. The learned potential PET-MAD ranked its faces and endings, and with D3 chose the arrangement, and but for magnetic metals and some other magnets set the film's thinning and inner displacements and each slab's far face, which DFT holds as they are. r²SCAN+rVV10 in our DFT code (PAW, 480 eV, dipole correction) relaxed up to 6 Å on each side of the interface, and the same atoms of each slab alone, for up to three pairs of endings. The values are those of the pair with the highest work of separation less the cost of its two cuts, which is the potential's less what the bare slabs gain in DFT. Band edges are those of the unstrained bulk crystals in HSE06, plus any spin–orbit shift from r²SCAN in VASP, lined up by the atoms' potentials in each slab's middle, and followed to the interface along any field there.", "check_against_measurements": {"summary": "The barriers were compared with published measurements on 249 pairs, whatever face was measured and with a pair's two barriers related by its measured gap, and were 0.45 eV off for electrons and 0.53 for holes (root mean square), with the largest misses on wide gaps. Their differences between two substrates under one metal beat predicting none, though for electrons only narrowly without the gaps of over 5 eV, but those between two metals on one substrate didn't: they were 0.44 eV off against 0.38, though 70% of those measured at 0.2 eV or more had the right sign. The works were compared with those of 62 pairs, mostly from liquid drops on ceramics or glass and then raised by 28% (the median by which the solid metals' calculated surface energies exceed their liquids' measured surface tensions), and were 0.76 J/m² too high on average, most of all on nitrides, SiC and diamond, and their differences were worse than predicting none (1.04 against 0.54 J/m²). The dipole is unchecked. Where two metals' barriers were calculated to differ by 0.65 eV or more, the measured difference was typically a third of that, so a ranking of metals is the calculation's, and may not hold in real contacts. The 25 electron barriers that were calculated at 0.6 eV or less, with 1.5 eV or more for holes, were 0.5 eV too low on average. About a fifth of the library was added after this comparison: most of its magnets, ordered alloys and semimetals, every crystal of over 24 atoms, and those with Pr, Nd or a noble gas. Eleven electron barriers with those metals, seven of them Cr's, were then 0.77 eV off, or 0.43 without Cr on BN, which was 2.2 eV too low. Three more were stopped unfinished.", "properties": {"electron barrier": {"bar": "missed, with an error in a change of substrate of 0.63 eV, against a bar of 0.40 and 1.31 for predicting no change", "least_change_taken_as_resolved": "0.65 eV"}, "hole barrier": {"bar": "missed, with an error in a change of substrate of 0.80 eV, against a bar of 0.40 and 1.71 for predicting no change", "least_change_taken_as_resolved": "0.8 eV"}}, "failed": {"a barrier's change between two metals on one substrate": "an error of 0.44 eV, against a bar of 0.40 and 0.38 for predicting no change", "work of separation": "an error in a change of 1.04 J/m², against a bar of 0.45 and 0.54 for predicting no change"}}, "known_limit": "Against measurements of liquid metals on crystals with a gap, this method's works of separation did worse than predicting no change. They are those of ideal, clean faces, and can be many times the measured ones, above all on diamond, SiC and nitrides. Our DFT code often warns that a k-mesh, which is shifted off Γ, lacks the crystal's symmetry. For 107 bulk crystals with that warning, the HSE06 gaps were within 0.1 eV of VASP's. Its effect on the slabs is untested.", "warnings": ["Nothing tests how far the two crystals would react in time, or whether this interface could be grown. Other faces, endings or oxygen contents can give very different values."], "caution": "Some of these results are doubtful; see the notes after them.", "substrate": {"formula": "AgAlS2", "space_group": "I-42d", "lattice_lengths_A": [5.707, 5.707, 10.278], "face": "(101)", "cells_in_the_ending": 1, "outer_planes_before_relaxing": "Ag, S at 0.6 Å, Ag at 1.2 Å, S at 2.1 Å", "on_the_relaxed_bare_face": "each element's outermost atom lies at a depth of 0.0 Å for S, 0.4 Å for Ag and 2.0 Å for Al", "hse06_gap_eV": 3.19, "r2scan_rvv10_gap_without_spin_orbit_coupling_eV": 2.51, "spin_orbit_coupling_included": true, "bare_ionisation_energy_eV": 6.63, "bare_electron_affinity_eV": 3.44}, "film": {"formula": "PdAs2", "space_group": "Pa-3", "lattice_lengths_A": [6.01, 6.01, 6.01], "face": "(110)", "cells_in_the_ending": 1, "outer_planes_before_relaxing": "As, Pd₂As₂ at 1.0 Å, As₂ at 2.1 Å (the cut goes through a plane of As₂, and leaves it partly filled, with As)", "on_the_relaxed_bare_face": "each element's outermost atom lies at a depth of 0.0 Å for As and 1.1 Å for Pd", "note": "The lattice lengths are the unstrained crystal's, and the bare levels the strained film's.", "bare_work_function_eV": 4.86}, "fit": "2 cells of PdAs₂(110) on 3 of AgAlS₂(101), with [1-11] along [1-3-1], in 100.6 Å² and 168 atoms; the film is strained by +0.7% and −2.2% in the plane and +0.6% along its normal", "values": {"electron_barrier_eV": 1.69, "hole_barrier_eV": 1.5, "work_of_separation_J_per_m2": 0.92, "shortest_distance_across_A": 2.47, "interface_dipole_eV": -0.28}, "standard_errors": {}, "definitions": {"electron_barrier_eV": "The substrate's conduction edge less the Fermi level.", "hole_barrier_eV": "The Fermi level less the substrate's valence edge.", "work_of_separation_J_per_m2": "The energy to part the interface into two relaxed slabs, with the film still strained.", "shortest_distance_across_A": "The shortest distance between an atom of the substrate and one of the film.", "interface_dipole_eV": "How far joining raises the film's levels against the substrate's, from where a common vacuum level puts them."}, "search": ["the learned potential PET-MAD, with D3's dispersion, relaxed 64 placings of 2 pairs of endings, and has a work of separation of 1.02 J/m² for this one", "AgAlS₂ ends, before relaxing and in one cell of its face, in Ag, S at 0.6 Å, Ag at 1.2 Å, S at 2.1 Å", "PdAs₂ ends, before relaxing and in one cell of its face, in As, Pd₂As₂ at 1.0 Å, As₂ at 2.1 Å (the cut goes through a plane of As₂, and leaves it partly filled, with As)"], "other_endings": ["in the same DFT with AgAlS₂ ending in S, Al at 0.4 Å, S at 1.0 Å, Al at 1.7 Å, which ranks 0.09 J/m² behind: electron barrier 1.95 eV, hole barrier 1.24 eV, dipole −0.87 eV and work of separation 0.83 J/m², with a bare ionisation energy of 6.98 eV for AgAlS₂ and As–Al nearest across (its joined cell's furthest atom, of As, moved 1.16 Å)"], "bonding": "shortest distance across 2.47 Å (Pd–S, the film's atom first); contacts within 1.17 times their covalent radii and 0.7 Å of both atoms' shortest: Pd–S 3.0 per nm² at 2.47–2.61 Å, As–Ag 8.9 per nm² at 2.56–3.02 Å, Pd–Ag 3.0 per nm² at 2.73–2.90 Å", "structure": {"cell_A": [[8.561, 5.878, 0.0], [-8.561, 5.878, 0.0], [0.0, 0.0, 46.08]], "symbols": "S Al S Al S Ag S Ag S Al S Al S Ag S Ag S Al S Al S Ag S Ag S Al S Al S Ag S Ag S Al S Al S Ag S Ag S Al S Al S Ag S Ag S Al S Al S Ag S Ag S Al S Al S Ag S Ag S Al S Al S Ag S Ag S Al S Al S Ag S Ag S Al S Al S Ag S Ag S Al S Al S Ag S Ag As Pd Pd As As As As Pd Pd As As As As Pd Pd As As As As Pd Pd As As As As Pd Pd As As As As Pd Pd As As As As Pd Pd As As As As Pd Pd As As As As Pd Pd As As As As Pd Pd As As As As Pd Pd As As As As Pd Pd As As As", "substrate_atoms": 96, "positions_from_the_learned_potential_A": [[1.36, 6.23, 6.89], [0.36, 7.85, 7.9], [1.23, 9.85, 7.69], [-0.02, 11.55, 8.44], [-1.54, 7.48, 8.96], [2.72, 9.46, 9.7], [-4.02, 5.25, 10.37], [0.01, 7.07, 10.95], [1.43, 9.01, 11.84], [0.0, 10.71, 12.24], [-1.68, 6.64, 12.87], [2.85, 8.46, 13.49], [-4.28, 4.28, 13.89], [-0.0, 6.21, 14.74], [1.68, 8.03, 15.36], [0.0, 9.85, 15.98], [-1.43, 5.91, 16.83], [2.85, 7.6, 17.23], [-4.53, 3.54, 17.86], [-5.71, 5.35, 18.48], [1.43, 7.05, 18.88], [0.0, 8.99, 19.73], [-6.88, 4.92, 20.35], [2.75, 6.65, 21.02], [-1.53, 8.59, 21.67], [-5.69, 4.43, 22.22], [1.02, 6.28, 22.86], [-0.21, 8.13, 23.41], [1.27, 9.8, 23.72], [-2.93, 5.85, 25.31], [-1.45, 8.05, 25.26], [1.83, 8.48, 25.85], [-4.35, 6.23, 6.89], [-5.34, 7.85, 7.9], [4.09, 3.97, 7.69], [2.83, 5.67, 8.44], [1.32, 1.6, 8.96], [-2.99, 9.46, 9.7], [7.4, 5.25, 10.37], [-5.7, 7.07, 10.95], [4.28, 3.14, 11.84], [2.85, 4.83, 12.24], [-7.39, 6.64, 12.87], [-2.85, 8.46, 13.49], [-1.43, 10.15, 13.89], [-5.71, 6.21, 14.74], [-4.03, 8.03, 15.36], [2.85, 3.97, 15.98], [-7.13, 5.91, 16.83], [-2.85, 7.6, 17.23], [-1.68, 9.42, 17.86], [5.71, 5.35, 18.48], [-4.28, 7.05, 18.88], [2.85, 3.11, 19.73], [4.53, 4.92, 20.35], [-2.99, 6.6, 21.01], [1.44, 2.7, 21.88], [5.73, 4.45, 22.18], [-4.43, 6.15, 23.01], [2.91, 2.1, 23.54], [4.22, 3.92, 23.74], [0.02, 11.67, 25.1], [2.07, 1.56, 25.57], [5.88, 4.6, 25.56], [7.07, 6.23, 6.89], [-2.49, 1.97, 7.9], [-1.62, 3.97, 7.69], [-2.88, 5.67, 8.44], [4.17, 7.48, 8.96], [-0.14, 3.59, 9.7], [1.69, 5.25, 10.37], [5.71, 7.07, 10.95], [-1.43, 3.14, 11.84], [-2.85, 4.83, 12.24], [4.03, 6.64, 12.87], [0.0, 2.58, 13.49], [1.43, 4.28, 13.89], [5.71, 6.21, 14.74], [-1.18, 2.15, 15.36], [-2.85, 3.97, 15.98], [4.28, 5.91, 16.83], [-0.0, 1.72, 17.23], [1.18, 3.54, 17.86], [0.0, 5.35, 18.48], [-1.43, 1.17, 18.88], [-2.85, 3.11, 19.73], [-1.18, 4.92, 20.35], [-0.07, 0.81, 21.02], [4.25, 8.57, 21.79], [-0.05, 4.39, 22.22], [6.92, 6.23, 22.97], [-2.96, 2.15, 23.52], [-1.6, 3.96, 23.83], [2.67, 5.94, 24.62], [4.6, 7.34, 25.39], [0.15, 2.93, 25.09], [-1.66, 7.4, 39.19], [-6.91, 5.07, 38.11], [-2.37, 5.27, 38.14], [0.61, 1.43, 38.12], [2.59, 8.76, 38.41], [-2.55, 2.93, 37.37], [-4.67, 5.83, 37.35], [-0.47, 8.1, 35.99], [3.8, 8.09, 36.24], [0.52, 10.32, 36.09], [-1.43, 5.84, 36.0], [-4.75, 4.53, 35.25], [1.72, 1.56, 34.99], [-2.65, 5.16, 33.96], [-6.87, 5.17, 33.99], [-3.67, 7.44, 34.02], [-1.67, 2.89, 33.95], [1.67, 8.77, 32.97], [8.09, 5.82, 32.85], [3.81, 8.1, 31.83], [-0.49, 8.11, 31.8], [-3.75, 4.5, 31.82], [-5.76, 5.82, 31.84], [-0.51, 10.37, 30.81], [-2.63, 7.47, 30.64], [-6.88, 5.14, 29.72], [-2.59, 5.18, 29.7], [0.69, 1.5, 29.74], [2.71, 8.76, 29.66], [-2.54, 2.9, 28.67], [-4.77, 5.86, 28.51], [-0.47, 8.02, 27.52], [3.92, 8.21, 27.58], [0.59, 10.27, 27.57], [-1.46, 5.78, 27.51], [-4.83, 4.55, 26.52], [-1.66, 1.53, 39.19], [1.65, 5.07, 38.11], [6.19, 5.27, 38.14], [0.61, 7.31, 38.12], [2.59, 2.88, 38.41], [-2.55, 8.8, 37.37], [3.9, 5.83, 37.35], [-0.47, 2.22, 35.99], [-4.76, 8.09, 36.24], [0.52, 4.45, 36.09], [7.13, 5.84, 36.0], [3.82, 4.53, 35.25], [1.72, 7.44, 34.99], [5.91, 5.16, 33.96], [1.69, 5.17, 33.99], [4.89, 7.44, 34.02], [-1.67, 8.76, 33.95], [1.67, 2.89, 32.97], [-0.47, 5.82, 32.85], [-4.75, 8.09, 31.86], [-0.49, 2.21, 31.85], [4.8, 4.5, 31.83], [2.81, 5.84, 31.86], [-0.5, 4.49, 30.86], [5.94, 7.42, 30.69], [1.61, 5.19, 29.8], [5.89, 5.13, 29.66], [0.65, 7.47, 29.61], [2.64, 2.91, 29.78], [-2.77, 8.75, 28.56], [3.73, 5.91, 28.57], [-0.46, 2.08, 27.68], [-5.0, 8.15, 27.57], [0.53, 4.32, 27.69], [7.12, 5.73, 27.48], [2.86, 4.51, 26.77]], "relaxed_positions_A": [[1.36, 6.23, 6.89], [0.36, 7.85, 7.9], [1.23, 9.85, 7.69], [-0.02, 11.55, 8.44], [-1.54, 7.48, 8.96], [2.72, 9.46, 9.7], [-4.02, 5.25, 10.37], [0.01, 7.07, 10.95], [1.43, 9.01, 11.84], [0.0, 10.71, 12.24], [-1.68, 6.64, 12.87], [2.85, 8.46, 13.49], [-4.28, 4.28, 13.89], [0.0, 6.21, 14.74], [1.68, 8.03, 15.36], [0.0, 9.85, 15.98], [-1.43, 5.91, 16.83], [2.85, 7.6, 17.23], [-4.53, 3.54, 17.86], [-5.71, 5.35, 18.48], [1.43, 7.05, 18.88], [0.0, 8.99, 19.73], [-6.88, 4.92, 20.35], [2.76, 6.65, 21.02], [-1.53, 8.6, 21.66], [-5.7, 4.43, 22.22], [1.01, 6.28, 22.84], [-0.2, 8.13, 23.4], [1.26, 9.82, 23.73], [-2.85, 5.81, 25.35], [-1.41, 8.0, 25.26], [1.86, 8.51, 25.84], [-4.35, 6.23, 6.89], [-5.34, 7.85, 7.9], [4.09, 3.97, 7.69], [2.83, 5.67, 8.44], [1.32, 1.6, 8.96], [-2.99, 9.46, 9.7], [7.4, 5.25, 10.37], [-5.7, 7.07, 10.95], [4.28, 3.14, 11.84], [2.85, 4.83, 12.24], [-7.39, 6.64, 12.87], [-2.85, 8.46, 13.49], [-1.43, 10.15, 13.89], [-5.71, 6.21, 14.74], [-4.03, 8.03, 15.36], [2.85, 3.97, 15.98], [-7.13, 5.91, 16.83], [-2.85, 7.6, 17.23], [-1.68, 9.42, 17.86], [5.71, 5.35, 18.48], [-4.28, 7.05, 18.88], [2.85, 3.11, 19.73], [4.53, 4.92, 20.35], [-3.0, 6.61, 21.01], [1.44, 2.7, 21.89], [5.72, 4.46, 22.19], [-4.43, 6.14, 23.0], [2.92, 2.09, 23.55], [4.24, 3.91, 23.77], [-0.02, 11.72, 25.04], [2.09, 1.51, 25.58], [5.95, 4.47, 25.58], [7.07, 6.23, 6.89], [-2.49, 1.97, 7.9], [-1.62, 3.97, 7.69], [-2.88, 5.67, 8.44], [4.17, 7.48, 8.96], [-0.14, 3.59, 9.7], [1.69, 5.25, 10.37], [5.71, 7.07, 10.95], [-1.43, 3.14, 11.84], [-2.85, 4.83, 12.24], [4.03, 6.64, 12.87], [0.0, 2.58, 13.49], [1.43, 4.28, 13.89], [5.71, 6.21, 14.74], [-1.18, 2.15, 15.36], [-2.85, 3.97, 15.98], [4.28, 5.91, 16.83], [0.0, 1.72, 17.23], [1.18, 3.54, 17.86], [0.0, 5.35, 18.48], [-1.43, 1.17, 18.88], [-2.85, 3.11, 19.73], [-1.18, 4.92, 20.35], [-0.08, 0.81, 21.02], [4.25, 8.58, 21.79], [-0.05, 4.38, 22.22], [6.89, 6.25, 22.97], [-3.0, 2.16, 23.54], [-1.57, 3.93, 23.85], [2.63, 5.91, 24.61], [4.51, 7.38, 25.38], [0.19, 2.93, 25.14], [-1.64, 7.41, 39.2], [-6.9, 5.08, 38.12], [-2.36, 5.28, 38.14], [0.62, 1.44, 38.13], [2.6, 8.77, 38.42], [-2.54, 2.93, 37.37], [-4.65, 5.84, 37.36], [-0.46, 8.11, 36.0], [3.81, 8.1, 36.25], [0.54, 10.33, 36.1], [-1.42, 5.85, 36.01], [-4.73, 4.54, 35.26], [1.73, 1.57, 35.0], [-2.64, 5.16, 33.97], [-6.86, 5.17, 34.0], [-3.66, 7.44, 34.03], [-1.65, 2.89, 33.95], [1.68, 8.77, 32.97], [8.1, 5.83, 32.86], [3.83, 8.1, 31.85], [-0.48, 8.12, 31.82], [-3.74, 4.49, 31.85], [-5.74, 5.82, 31.87], [-0.5, 10.37, 30.82], [-2.61, 7.48, 30.65], [-6.86, 5.12, 29.74], [-2.58, 5.18, 29.72], [0.72, 1.48, 29.75], [2.73, 8.75, 29.7], [-2.56, 2.94, 28.66], [-4.75, 5.86, 28.56], [-0.42, 8.03, 27.56], [3.91, 8.2, 27.63], [0.63, 10.27, 27.61], [-1.43, 5.81, 27.58], [-4.76, 4.54, 26.55], [-1.64, 1.53, 39.2], [1.66, 5.08, 38.12], [6.2, 5.28, 38.14], [0.62, 7.31, 38.13], [2.6, 2.89, 38.42], [-2.54, 8.81, 37.37], [3.91, 5.84, 37.36], [-0.46, 2.23, 36.0], [-4.75, 8.1, 36.25], [0.54, 4.45, 36.1], [7.14, 5.85, 36.01], [3.83, 4.54, 35.26], [1.73, 7.45, 35.0], [5.92, 5.16, 33.97], [1.71, 5.17, 34.0], [4.9, 7.44, 34.03], [-1.65, 8.77, 33.95], [1.68, 2.9, 32.97], [-0.46, 5.83, 32.86], [-4.74, 8.09, 31.88], [-0.48, 2.22, 31.85], [4.81, 4.49, 31.84], [2.81, 5.84, 31.88], [-0.49, 4.48, 30.89], [5.95, 7.43, 30.68], [1.62, 5.17, 29.82], [5.9, 5.14, 29.66], [0.67, 7.46, 29.65], [2.65, 2.9, 29.81], [-2.8, 8.79, 28.56], [3.71, 5.89, 28.56], [-0.47, 2.07, 27.73], [-5.02, 8.15, 27.61], [0.52, 4.3, 27.74], [7.13, 5.7, 27.48], [2.81, 4.51, 26.76]], "largest_force_eV_per_A": 0.02}, "notes_on_the_results": {"warnings": ["The joined cell has rearranged, moving an atom of Ag in AgAlS₂ by 1.4 Å, and another search could end elsewhere."]}, "run_times": ["structure search with the learned potential PET-MAD and D3 (168 atoms): 432 s on 16 vCPUs (AMD EPYC).", "r²SCAN+rVV10 potentials and edges of a bulk crystal in our DFT code (8 atoms): 5 s on 16 vCPUs (AMD EPYC).", "HSE06 band edges of a bulk crystal in our DFT code (8 atoms): 9 s on 16 vCPUs (AMD EPYC).", "r²SCAN+rVV10 relaxation of a slab in our DFT code, 5 runs (72 to 168 atoms): 52 to 1,664 s each on 16 vCPUs (AMD EPYC, Intel Xeon).", "r²SCAN+rVV10 single point of a slab in our DFT code, 5 runs (72 to 168 atoms): 97 to 543 s each on 16 vCPUs (AMD EPYC, Intel Xeon)."]}